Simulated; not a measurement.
{"formula": "Mg6Ir11B6", "space_group": "Pmmm", "property": "Bader charges", "method": {"name": "r²SCAN, with Bader's analysis of the density", "program": "our DFT code", "known_error": "In our tests on over 100 crystals, our DFT code's and VASP's mean charges of an element differed by 0.01 e in the median, and by about 0.3 e at most, in perchlorates, where our DFT code's match a calculation with all the electrons."}, "notes": ["Sites are numbered by element in the order of the structure's list, and are given only where an element's atoms differ by 0.05 e or more.", "A Bader charge is not an oxidation state: in a salt it's usually smaller, and in an alloy it also counts how the atoms share the space.", "Our own script averages the atoms' charges, and gives any maximum of the density on a bond between two like atoms of a non-metal or metalloid to those atoms.", "Electrons between the atoms, as in an electride, count as an atom's unless the density has a maximum there.", "The values leave out spin–orbit coupling."], "structure": {"cell": {"a": 2.912, "b": 8.684, "c": 11.512}, "sites": [["Mg", "1a", 0, 0, 0], ["Mg", "1g", 0, 0.5, 0.5], ["Mg", "2m", 0, 0.3476, 0], ["Mg", "2q", 0, 0, 0.2952], ["Ir", "1d", 0.5, 0, 0.5], ["Ir", "2t", 0.5, 0.5, 0.1914], ["Ir", "4v", 0.5, 0.1769, 0.1449], ["Ir", "4v", 0.5, 0.278, 0.3762], ["B", "2n", 0, 0.1911, 0.5], ["B", "4u", 0, 0.3147, 0.2306]], "relaxed_in": "r²SCAN", "starting_structure": "a guess, made by putting other elements into another crystal's structure, and relaxing or resizing it with learned potentials"}, "values": {"mean_charges_e": {"Mg": 1.63, "Ir": -0.96, "B": 0.12}, "charges_of_unlike_sites_e": {"Mg1": 1.6, "Mg2": 1.64, "Mg3": 1.62, "Mg4": 1.66, "Ir1": -0.77, "Ir2": -0.79, "Ir3": -1.38, "Ir4": -0.66, "B1": 0.08, "B2": 0.14}, "mean_basin_volumes_Å3": {"Mg": 5.1, "Ir": 20.1, "B": 6.6}}, "ground_state": {"method": "r²SCAN", "program": "our DFT code", "energy_above_hull_meV_per_atom": 0, "magnetic_order": "none"}, "run_times": {"this_property": ["Our DFT code, r²SCAN single point with Bader charges (23 atoms, 288 k-points): 19 s on 16 vCPUs (AMD EPYC)."]}}